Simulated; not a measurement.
{"formula": "Y3NiGa2Al3", "space_group": "P-62m", "property": "plasma frequency and Fermi velocity", "method": {"name": "r²SCAN", "program": "The DFT code and BoltzTraP2 26.3.1", "known_error": "In our tests on 28 metals, its plasma frequencies missed the measured ones by 13% in the median and were mostly too high, most of all in the magnets Fe and FeSn, at 1.7 and 2.6 times the measured."}, "notes": ["BoltzTraP2 interpolated the bands from 288 irreducible k-points. The sums over the Fermi surface are at 300 K, without spin–orbit coupling. The plasma frequency is Drude's, unscreened. All electrons are taken to have one mean free path λ, which isn't calculated. Correlations that make electrons heavier are left out."], "values": {"plasma_frequency_eV": 2.62, "rms_fermi_velocity_1e5_m_per_s": 4.33, "resistivity_times_mean_free_path_1e-16_ohm_m2": 32.8, "lowest_plasma_frequency_eV": 2.32, "highest_plasma_frequency_eV": 2.76, "resistivity_times_mean_free_path_along_best_axis_1e-16_ohm_m2": 31.8, "resistivity_times_mean_free_path_along_worst_axis_1e-16_ohm_m2": 35.1}, "structure": {"cell": {"a": 6.908, "c": 4.235}, "sites": [["Y", "3f", 0.4076, 0, 0], ["Ni", "1a", 0, 0, 0], ["Ga", "2d", "1/3", "2/3", 0.5], ["Al", "3g", 0.7697, 0, 0.5]], "relaxed_in": "r²SCAN", "starting_structure": "a guess, made by putting other elements into another crystal's structure, and relaxing or resizing it with learned potentials"}, "ground_state": {"method": "r²SCAN", "program": "dft", "energy_above_hull_meV_per_atom": 0, "magnetic_order": "none"}, "notes_on_the_results": {"notes": ["The plasma frequency is 2.76 eV in the ab plane and 2.32 along c, with a root mean square of 2.62. On their own k-mesh, these sums have 0.27 states per eV and atom at the Fermi level.", "The resistivity times λ is 31.8 × 10⁻¹⁶ Ω m² in the ab plane and 35.1 along c, with a harmonic mean of 32.8."]}, "run_times": {"this_property": ["r²SCAN single point with band energies (9 atoms, 324 k-points, bands at 48 k-points): 12 s on 4 vCPUs (AMD EPYC).", "r²SCAN single point with band energies, 4 runs (9 atoms, 324 k-points): from 10 s (bands at 126 k-points) to 13 s (bands at 320 k-points) on 16 vCPUs (AMD EPYC), summing to 46 s.", "BoltzTraP2, band interpolation and Boltzmann transport, 3 runs (9 atoms, 6 bands): from 3 s (48 irreducible k-points) to 4 s (288 irreducible k-points) on 4 vCPUs (AMD EPYC), summing to 10 s.", "Together these used 14 vCPU-minutes."]}}